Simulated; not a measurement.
{"material": "Pm-3m LaPd₃(110) on R-3m CaGa₂As₂(11-20)", "family": "metals on semiconductors and insulators", "design": {"substrate": "CaGa2As2", "film": "LaPd3", "fit": 1}, "method": "One abrupt interface between two stoichiometric slabs in vacuum, at 0 K, with the film strained to the substrate. Indices are on the axes of each space group's standard setting. Each crystal was relaxed beforehand in r²SCAN+rVV10 in VASP. The learned potential PET-MAD ranked its faces and endings, and with D3 chose the arrangement, and but for magnetic metals and some other magnets set the film's thinning and inner displacements and each slab's far face, which DFT holds as they are. r²SCAN+rVV10 in our DFT code (PAW, 480 eV, dipole correction) relaxed up to 6 Å on each side of the interface, and the same atoms of each slab alone, for up to three pairs of endings. The values are those of the pair with the highest work of separation less the cost of its two cuts, which is the potential's less what the bare slabs gain in DFT. Band edges are those of the unstrained bulk crystals in HSE06, plus any spin–orbit shift from r²SCAN in VASP, lined up by the atoms' potentials in each slab's middle, and followed to the interface along any field there.", "check_against_measurements": {"summary": "The barriers were compared with published measurements on 249 pairs, whatever face was measured and with a pair's two barriers related by its measured gap, and were 0.45 eV off for electrons and 0.53 for holes (root mean square), with the largest misses on wide gaps. Their differences between two substrates under one metal beat predicting none, though for electrons only narrowly without the gaps of over 5 eV, but those between two metals on one substrate didn't: they were 0.44 eV off against 0.38, though 70% of those measured at 0.2 eV or more had the right sign. The works were compared with those of 62 pairs, mostly from liquid drops on ceramics or glass and then raised by 28% (the median by which the solid metals' calculated surface energies exceed their liquids' measured surface tensions), and were 0.76 J/m² too high on average, most of all on nitrides, SiC and diamond, and their differences were worse than predicting none (1.04 against 0.54 J/m²). The dipole is unchecked. Where two metals' barriers were calculated to differ by 0.65 eV or more, the measured difference was typically a third of that, so a ranking of metals is the calculation's, and may not hold in real contacts. The 25 electron barriers that were calculated at 0.6 eV or less, with 1.5 eV or more for holes, were 0.5 eV too low on average. About a fifth of the library was added after this comparison: most of its magnets, ordered alloys and semimetals, every crystal of over 24 atoms, and those with Pr, Nd or a noble gas. Eleven electron barriers with those metals, seven of them Cr's, were then 0.77 eV off, or 0.43 without Cr on BN, which was 2.2 eV too low. Three more were stopped unfinished.", "properties": {"electron barrier": {"bar": "missed, with an error in a change of substrate of 0.63 eV, against a bar of 0.40 and 1.31 for predicting no change", "least_change_taken_as_resolved": "0.65 eV"}, "hole barrier": {"bar": "missed, with an error in a change of substrate of 0.80 eV, against a bar of 0.40 and 1.71 for predicting no change", "least_change_taken_as_resolved": "0.8 eV"}}, "failed": {"a barrier's change between two metals on one substrate": "an error of 0.44 eV, against a bar of 0.40 and 0.38 for predicting no change", "work of separation": "an error in a change of 1.04 J/m², against a bar of 0.45 and 0.54 for predicting no change"}}, "known_limit": "Against measurements of liquid metals on crystals with a gap, this method's works of separation did worse than predicting no change. They are those of ideal, clean faces, and can be many times the measured ones, above all on diamond, SiC and nitrides. Our DFT code often warns that a k-mesh, which is shifted off Γ, lacks the crystal's symmetry. For 107 bulk crystals with that warning, the HSE06 gaps were within 0.1 eV of VASP's. Its effect on the slabs is untested.", "warnings": ["Nothing tests how far the two crystals would react in time, or whether this interface could be grown. Other faces, endings or oxygen contents can give very different values."], "caution": "Some of these results are doubtful; see the notes after them.", "substrate": {"formula": "CaGa2As2", "space_group": "R-3m", "lattice_lengths_A": [3.976, 3.976, 24.89], "face": "(11-20)", "cells_in_the_ending": 1, "outer_planes_before_relaxing": "CaGa₂As₂, CaGa₂As₂ at 2.0 Å", "on_the_relaxed_bare_face": "each element's outermost atom lies at a depth of 0.0 Å for As, 0.2 Å for Ca and 0.4 Å for Ga", "hse06_gap_eV": 0.4, "r2scan_rvv10_gap_without_spin_orbit_coupling_eV": 0.18, "spin_orbit_coupling_included": true, "bare_ionisation_energy_eV": 3.32, "bare_electron_affinity_eV": 2.92}, "film": {"formula": "LaPd3", "space_group": "Pm-3m", "lattice_lengths_A": [4.184, 4.184, 4.184], "face": "(110)", "cells_in_the_ending": 1, "outer_planes_before_relaxing": "Pd₂, LaPd at 1.5 Å, Pd₂ at 3.0 Å", "on_the_relaxed_bare_face": "each element's outermost atom lies at a depth of 0.0 Å for Pd and 1.2 Å for La", "note": "The lattice lengths are the unstrained crystal's, and the bare levels the strained film's.", "bare_work_function_eV": 4.35}, "fit": "5 cells of LaPd₃(110) on 2 of CaGa₂As₂(11-20), with [1-11] along [1-100], in 114.3 Å² and 200 atoms; the film is strained by −2.9% and −5.0% in the plane and +5.0% along its normal", "values": {"electron_barrier_eV": 0.87, "hole_barrier_eV": -0.47, "work_of_separation_J_per_m2": 2.4, "shortest_distance_across_A": 2.4, "interface_dipole_eV": 0.55}, "standard_errors": {"electron_barrier_eV": 0.47, "hole_barrier_eV": 0.47, "interface_dipole_eV": 0.47}, "definitions": {"electron_barrier_eV": "The substrate's conduction edge less the Fermi level.", "hole_barrier_eV": "The Fermi level less the substrate's valence edge.", "work_of_separation_J_per_m2": "The energy to part the interface into two relaxed slabs, with the film still strained.", "shortest_distance_across_A": "The shortest distance between an atom of the substrate and one of the film.", "interface_dipole_eV": "How far joining raises the film's levels against the substrate's, from where a common vacuum level puts them.", "standard_errors": "Rough allowances for tied endings, a field in a slab, charge in r²SCAN's bands or a semimetal's gap on the k-mesh. They aren't statistical, and leave out the method's own error."}, "search": ["the learned potential PET-MAD, with D3's dispersion, relaxed 30 placings of 3 pairs of endings, and has a work of separation of 2.44 J/m² for this one", "CaGa₂As₂ ends, before relaxing and in one cell of its face, in CaGa₂As₂, CaGa₂As₂ at 2.0 Å", "LaPd₃ ends, before relaxing and in one cell of its face, in Pd₂, LaPd at 1.5 Å, Pd₂ at 3.0 Å"], "other_endings": ["in the same DFT with LaPd₃ ending in Pd, LaPd at 1.5 Å, Pd₂ at 3.0 Å (the cut goes through a plane of Pd₂, and leaves it partly filled, with Pd), which ranks 0.34 J/m² behind: electron barrier 0.86 eV, hole barrier −0.46 eV, dipole −0.08 eV and work of separation 1.96 J/m², with a bare work function of 3.69 eV for LaPd₃ and Pd–As nearest across (its joined cell's furthest atom, of Pd, moved 1.63 Å; less sure, for charge in r²SCAN's own bands, a negative barrier, a rearranged joined cell and a rearranged bare slab)"], "bonding": "shortest distance across 2.40 Å (Pd–Ga, the film's atom first); contacts within 1.17 times their covalent radii and 0.7 Å of both atoms' shortest: Pd–Ga 10.5 per nm² at 2.40–3.05 Å, Pd–As 7.0 per nm² at 2.41–2.69 Å, Pd–Ca 7.0 per nm² at 2.80–3.51 Å, La–As 0.9 per nm² at 3.15 Å", "structure": {"cell_A": [[6.887, 0.0, 0.0], [-2.296, 16.593, 0.0], [0.0, 0.0, 48.0]], "symbols": "Ca Ga Ga As As Ca Ga Ga As As Ca Ga Ga As As Ca Ga Ga As As Ca Ga Ga As As Ca Ga Ga As As Ca Ga Ga As As Ca Ga Ga As As Ca Ga Ga As As Ca Ga Ga As As Ca Ga Ga As As Ca Ga Ga As As Ca Ga Ga As As Ca Ga Ga As As Ca Ga Ga As As Ca Ga Ga As As Ca Ga Ga As As Ca Ga Ga As As Ca Ga Ga As As Ca Ga Ga As As Ca Ga Ga As As Ca Ga Ga As As Ca Ga Ga As As Ca Ga Ga As As La Pd Pd Pd La Pd Pd Pd La Pd Pd Pd La Pd Pd Pd La Pd Pd Pd La Pd Pd Pd La Pd Pd Pd La Pd Pd Pd La Pd Pd Pd La Pd Pd Pd La Pd Pd Pd La Pd Pd Pd La Pd Pd Pd La Pd Pd Pd La Pd Pd Pd La Pd Pd Pd La Pd Pd Pd La Pd Pd Pd La Pd Pd Pd La Pd Pd Pd", "substrate_atoms": 120, "positions_from_the_learned_potential_A": [[5.74, 8.3, 6.87], [1.52, 5.3, 7.12], [0.77, 2.98, 7.13], [5.64, 1.87, 6.66], [3.53, 6.44, 6.65], [2.29, 8.3, 8.66], [4.53, 5.37, 8.68], [4.65, 2.93, 8.69], [2.31, 1.91, 8.76], [-0.0, 6.39, 8.74], [5.74, 8.29, 10.76], [1.18, 5.38, 10.76], [1.11, 2.93, 10.77], [5.72, 1.9, 10.75], [3.46, 6.39, 10.75], [2.3, 8.3, 12.73], [4.59, 5.36, 12.73], [4.59, 2.94, 12.73], [2.3, 1.92, 12.73], [0.0, 6.38, 12.73], [-1.15, 8.3, 14.72], [1.15, 5.36, 14.72], [1.15, 2.94, 14.72], [5.74, 1.92, 14.72], [3.44, 6.38, 14.72], [2.3, 8.3, 16.71], [4.59, 5.36, 16.71], [4.59, 2.94, 16.71], [2.3, 1.92, 16.71], [0.0, 6.38, 16.71], [-1.15, 8.3, 18.69], [1.15, 5.36, 18.69], [1.15, 2.94, 18.69], [5.74, 1.92, 18.69], [3.44, 6.38, 18.69], [2.3, 8.3, 20.68], [4.59, 5.36, 20.68], [4.59, 2.94, 20.68], [2.3, 1.92, 20.68], [0.0, 6.38, 20.68], [-1.15, 8.3, 22.67], [1.15, 5.36, 22.67], [1.15, 2.94, 22.67], [5.74, 1.92, 22.67], [3.44, 6.38, 22.67], [2.32, 8.3, 24.66], [4.6, 5.36, 24.65], [4.51, 2.93, 24.64], [2.26, 1.87, 24.63], [0.01, 6.38, 24.62], [-1.1, 8.27, 26.58], [1.18, 5.35, 26.59], [0.95, 2.92, 26.51], [5.54, 1.99, 26.64], [3.45, 6.36, 26.63], [6.76, 0.02, 28.35], [4.56, 5.68, 28.73], [4.33, 2.15, 29.18], [1.86, 2.32, 28.69], [0.15, 5.97, 28.74], [3.44, 0.0, 6.87], [3.82, 13.6, 7.12], [3.07, 11.28, 7.13], [1.05, 10.16, 6.66], [-1.06, 14.74, 6.65], [4.59, 16.59, 8.66], [-0.06, 13.67, 8.68], [0.06, 11.23, 8.69], [4.6, 10.2, 8.76], [2.29, 14.68, 8.74], [1.15, 16.59, 10.76], [3.48, 13.67, 10.76], [3.4, 11.22, 10.77], [1.13, 10.2, 10.75], [-1.13, 14.69, 10.75], [-2.3, 16.59, 12.73], [0.0, 13.66, 12.73], [0.0, 11.23, 12.73], [4.59, 10.21, 12.73], [2.3, 14.68, 12.73], [1.15, 16.59, 14.72], [3.44, 13.66, 14.72], [3.44, 11.23, 14.72], [1.15, 10.21, 14.72], [-1.15, 14.68, 14.72], [-2.3, 16.59, 16.71], [-0.0, 13.66, 16.71], [0.0, 11.23, 16.71], [4.59, 10.21, 16.71], [2.3, 14.68, 16.71], [1.15, 16.59, 18.69], [3.44, 13.66, 18.69], [3.44, 11.23, 18.69], [1.15, 10.21, 18.69], [-1.15, 14.68, 18.69], [-2.3, 16.59, 20.68], [-0.0, 13.66, 20.68], [0.0, 11.23, 20.68], [4.59, 10.21, 20.68], [2.3, 14.68, 20.68], [1.15, 16.59, 22.67], [3.44, 13.66, 22.67], [3.44, 11.23, 22.67], [1.15, 10.21, 22.67], [-1.15, 14.68, 22.67], [4.56, 16.59, 24.68], [0.03, 13.69, 24.69], [0.01, 11.26, 24.65], [4.62, 10.21, 24.63], [2.31, 14.69, 24.67], [3.38, 0.01, 26.88], [3.56, 13.67, 26.62], [3.5, 11.22, 26.64], [1.22, 10.25, 26.61], [-1.06, 14.66, 26.7], [2.26, 8.32, 28.78], [-0.09, 14.67, 29.36], [0.25, 11.04, 28.71], [4.77, 10.32, 28.63], [2.44, 14.24, 28.75], [4.27, 1.79, 41.35], [6.56, 0.13, 41.09], [-0.36, 2.64, 39.8], [2.01, 0.94, 39.8], [6.56, 0.13, 38.15], [4.27, 1.79, 38.26], [1.98, 0.96, 36.65], [-0.33, 2.62, 36.64], [4.25, 1.79, 35.05], [6.57, 0.14, 35.11], [-0.29, 2.56, 33.57], [2.01, 1.01, 33.41], [6.56, 0.11, 32.05], [4.26, 1.78, 31.91], [1.98, 0.52, 30.35], [-0.26, 2.35, 30.31], [-0.33, 5.11, 41.35], [1.97, 3.45, 41.09], [1.94, 5.96, 39.8], [4.3, 4.26, 39.8], [1.97, 3.45, 38.15], [-0.32, 5.11, 38.26], [4.28, 4.28, 36.65], [1.97, 5.94, 36.64], [-0.32, 5.08, 35.14], [1.96, 3.45, 35.02], [2.01, 5.94, 33.5], [4.19, 4.24, 33.52], [2.01, 3.63, 31.57], [-0.37, 4.94, 32.29], [4.62, 4.16, 30.59], [0.93, 6.7, 30.9], [4.27, 11.75, 41.35], [-0.32, 10.09, 41.09], [-0.36, 12.59, 39.8], [2.01, 10.9, 39.8], [-0.32, 10.09, 38.15], [4.27, 11.75, 38.26], [1.98, 10.91, 36.65], [-0.33, 12.58, 36.64], [4.27, 11.77, 35.11], [-0.3, 10.09, 35.1], [-0.31, 12.56, 33.57], [1.96, 10.99, 33.62], [-0.32, 9.97, 31.97], [4.22, 11.87, 32.14], [1.89, 10.93, 30.54], [-0.54, 12.52, 30.51], [1.97, 8.43, 41.35], [4.27, 6.77, 41.09], [4.24, 9.28, 39.8], [-0.29, 7.58, 39.8], [4.27, 6.77, 38.15], [1.97, 8.43, 38.26], [-0.32, 7.6, 36.65], [4.26, 9.26, 36.64], [1.99, 8.42, 35.14], [4.27, 6.73, 35.05], [4.34, 9.25, 33.66], [-0.31, 7.55, 33.56], [4.3, 6.81, 31.85], [2.07, 8.58, 32.25], [-1.07, 8.06, 29.32], [4.08, 9.54, 30.8], [-0.33, 15.06, 41.35], [1.97, 13.41, 41.09], [1.94, 15.91, 39.8], [4.3, 14.22, 39.8], [1.97, 13.4, 38.15], [-0.32, 15.07, 38.26], [4.28, 14.23, 36.65], [1.97, 15.9, 36.64], [-0.33, 15.08, 35.08], [1.96, 13.43, 35.08], [1.95, 15.89, 33.54], [4.23, 14.26, 33.61], [1.95, 13.45, 31.85], [-0.35, 14.96, 32.01], [4.35, 14.3, 30.39], [2.17, 16.3, 30.05]], "relaxed_positions_A": [[5.74, 8.3, 6.87], [1.52, 5.3, 7.12], [0.77, 2.98, 7.13], [5.64, 1.87, 6.66], [3.53, 6.44, 6.65], [2.29, 8.3, 8.66], [4.53, 5.37, 8.68], [4.65, 2.93, 8.69], [2.31, 1.91, 8.76], [-0.0, 6.39, 8.74], [5.74, 8.29, 10.76], [1.18, 5.38, 10.76], [1.11, 2.93, 10.77], [5.72, 1.9, 10.75], [3.46, 6.39, 10.75], [2.3, 8.3, 12.73], [4.59, 5.36, 12.73], [4.59, 2.94, 12.73], [2.3, 1.92, 12.73], [0.0, 6.38, 12.73], [-1.15, 8.3, 14.72], [1.15, 5.36, 14.72], [1.15, 2.94, 14.72], [5.74, 1.92, 14.72], [3.44, 6.38, 14.72], [2.3, 8.3, 16.71], [4.59, 5.36, 16.71], [4.59, 2.94, 16.71], [2.3, 1.92, 16.71], [0.0, 6.38, 16.71], [-1.15, 8.3, 18.69], [1.15, 5.36, 18.69], [1.15, 2.94, 18.69], [5.74, 1.92, 18.69], [3.44, 6.38, 18.69], [2.3, 8.3, 20.68], [4.59, 5.36, 20.68], [4.59, 2.94, 20.68], [2.3, 1.92, 20.68], [0.0, 6.38, 20.68], [-1.15, 8.3, 22.67], [1.15, 5.36, 22.67], [1.15, 2.94, 22.67], [5.74, 1.92, 22.67], [3.44, 6.38, 22.67], [2.31, 8.3, 24.68], [4.6, 5.36, 24.65], [4.5, 2.94, 24.62], [2.24, 1.88, 24.64], [0.01, 6.39, 24.63], [-1.12, 8.27, 26.59], [1.19, 5.37, 26.6], [0.97, 2.94, 26.55], [5.55, 2.0, 26.61], [3.46, 6.34, 26.65], [6.82, 0.01, 28.33], [4.56, 5.63, 28.75], [4.42, 2.27, 28.99], [1.94, 2.21, 28.69], [0.14, 5.99, 28.75], [3.44, 0.0, 6.87], [3.82, 13.6, 7.12], [3.07, 11.28, 7.13], [1.05, 10.16, 6.66], [-1.06, 14.74, 6.65], [4.59, 16.59, 8.66], [-0.06, 13.67, 8.68], [0.06, 11.23, 8.69], [4.6, 10.2, 8.76], [2.29, 14.68, 8.74], [1.15, 16.59, 10.76], [3.48, 13.67, 10.76], [3.4, 11.22, 10.77], [1.13, 10.2, 10.75], [-1.13, 14.69, 10.75], [-2.3, 16.59, 12.73], [0.0, 13.66, 12.73], [0.0, 11.23, 12.73], [4.59, 10.21, 12.73], [2.3, 14.68, 12.73], [1.15, 16.59, 14.72], [3.44, 13.66, 14.72], [3.44, 11.23, 14.72], [1.15, 10.21, 14.72], [-1.15, 14.68, 14.72], [-2.3, 16.59, 16.71], [0.0, 13.66, 16.71], [0.0, 11.23, 16.71], [4.59, 10.21, 16.71], [2.3, 14.68, 16.71], [1.15, 16.59, 18.69], [3.44, 13.66, 18.69], [3.44, 11.23, 18.69], [1.15, 10.21, 18.69], [-1.15, 14.68, 18.69], [-2.3, 16.59, 20.68], [0.0, 13.66, 20.68], [0.0, 11.23, 20.68], [4.59, 10.21, 20.68], [2.3, 14.68, 20.68], [1.15, 16.59, 22.67], [3.44, 13.66, 22.67], [3.44, 11.23, 22.67], [1.15, 10.21, 22.67], [-1.15, 14.68, 22.67], [4.57, 16.57, 24.67], [0.03, 13.68, 24.68], [-0.0, 11.25, 24.64], [4.61, 10.21, 24.64], [2.32, 14.67, 24.68], [3.39, 0.0, 26.81], [3.53, 13.67, 26.67], [3.47, 11.21, 26.65], [1.18, 10.26, 26.62], [-1.06, 14.62, 26.69], [2.23, 8.33, 28.8], [-0.09, 14.64, 29.31], [0.2, 11.08, 28.73], [4.73, 10.32, 28.66], [2.41, 14.41, 28.76], [4.28, 1.78, 41.42], [6.57, 0.12, 41.16], [-0.34, 2.63, 39.87], [2.02, 0.94, 39.87], [6.58, 0.12, 38.22], [4.28, 1.78, 38.33], [1.99, 0.95, 36.72], [-0.31, 2.61, 36.71], [4.26, 1.79, 35.12], [6.57, 0.13, 35.18], [-0.26, 2.56, 33.66], [2.04, 1.01, 33.49], [6.59, 0.11, 32.14], [4.28, 1.8, 32.0], [2.01, 0.42, 30.4], [-0.24, 2.26, 30.28], [-0.31, 5.1, 41.42], [1.98, 3.44, 41.16], [1.95, 5.95, 39.87], [4.31, 4.25, 39.87], [1.98, 3.44, 38.22], [-0.31, 5.1, 38.33], [4.29, 4.27, 36.72], [1.98, 5.93, 36.71], [-0.31, 5.07, 35.19], [1.99, 3.46, 35.08], [2.02, 5.93, 33.5], [4.2, 4.25, 33.55], [2.05, 3.61, 31.51], [-0.33, 4.88, 32.33], [4.7, 4.1, 30.61], [0.89, 6.69, 30.94], [4.28, 11.74, 41.42], [-0.31, 10.08, 41.16], [-0.34, 12.58, 39.87], [2.02, 10.89, 39.87], [-0.31, 10.08, 38.22], [4.28, 11.74, 38.33], [1.99, 10.91, 36.72], [-0.31, 12.57, 36.71], [4.29, 11.75, 35.16], [-0.29, 10.08, 35.16], [-0.3, 12.55, 33.62], [1.99, 10.97, 33.63], [-0.31, 9.97, 32.01], [4.24, 11.88, 32.16], [1.88, 10.96, 30.52], [-0.52, 12.55, 30.56], [1.98, 8.42, 41.42], [4.28, 6.76, 41.16], [4.25, 9.27, 39.87], [-0.28, 7.57, 39.87], [4.28, 6.76, 38.22], [1.99, 8.42, 38.33], [-0.3, 7.59, 36.72], [4.28, 9.25, 36.71], [2.0, 8.41, 35.18], [4.28, 6.72, 35.11], [4.35, 9.24, 33.68], [-0.29, 7.53, 33.6], [4.36, 6.79, 31.89], [2.07, 8.54, 32.29], [-1.13, 8.05, 29.38], [4.04, 9.55, 30.84], [-0.31, 15.06, 41.42], [1.98, 13.4, 41.16], [1.95, 15.9, 39.87], [4.31, 14.21, 39.87], [1.98, 13.4, 38.22], [-0.31, 15.06, 38.33], [4.29, 14.22, 36.72], [1.98, 15.89, 36.71], [-0.31, 15.07, 35.15], [1.97, 13.41, 35.14], [1.94, 15.88, 33.59], [4.24, 14.24, 33.68], [1.96, 13.47, 31.85], [-0.36, 14.94, 32.08], [4.37, 14.34, 30.39], [2.3, 16.52, 30.05]], "largest_force_eV_per_A": 0.043}, "notes_on_the_results": {"warnings": ["The Fermi level has reached r²SCAN's own valence band, whose carriers hold it back, so the barriers are less sure. The edges are read just behind the relaxed atoms.", "A negative barrier's size isn't reliable, since the edges were corrected after the charge had settled, and the k-mesh misses the band's extremum. It means that there is little or no barrier, and that the other is about the gap.", "The joined cell has rearranged, moving an atom of Pd in LaPd₃ by 1.5 Å, and another search could end elsewhere."]}, "run_times": ["structure search with the learned potential PET-MAD and D3 (200 atoms): 576 s on 16 vCPUs (AMD EPYC).", "r²SCAN+rVV10 potentials and edges of a bulk crystal in our DFT code (5 atoms): 6 s on 16 vCPUs (AMD EPYC).", "HSE06 band edges of a bulk crystal in our DFT code (5 atoms): 18 s on 16 vCPUs (AMD EPYC).", "r²SCAN+rVV10 relaxation of a slab in our DFT code, 4 runs (80 to 200 atoms): 185 to 3,879 s each on 16 vCPUs (Intel Xeon).", "r²SCAN+rVV10 single point of a slab in our DFT code, 2 runs (200 atoms): 455 to 1,064 s each on 60 vCPUs (Intel Xeon).", "r²SCAN+rVV10 single point of a slab in our DFT code, 3 runs (80 to 120 atoms): 73 to 308 s each on 16 vCPUs (Intel Xeon).", "r²SCAN+rVV10 relaxation of a slab in our DFT code (200 atoms): 710 s on 60 vCPUs (AMD EPYC)."]}